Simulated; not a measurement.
{"material": "Fddd SrN₆(113) on Cmcm Gd₃NbO₇(111)", "family": "junctions of semiconductors and insulators", "design": {"substrate": "Gd3NbO7", "film": "SrN6", "fit": 1}, "method": "One abrupt interface between two stoichiometric slabs in vacuum, at 0 K, with the film strained to the substrate. Indices are on the axes of each space group's standard setting. Each crystal was relaxed beforehand in r²SCAN+rVV10 in VASP. The learned potential PET-MAD ranked its faces and endings, and with D3 chose the arrangement, and but for magnetic metals and some other magnets set the film's thinning and inner displacements and each slab's far face, which DFT holds as they are. r²SCAN+rVV10 in our DFT code (PAW, 480 eV, dipole correction) relaxed up to 6 Å on each side of the interface, and the same atoms of each slab alone, for up to three pairs of endings. The values are those of the pair with the highest work of separation less the cost of its two cuts, which is the potential's less what the bare slabs gain in DFT. Band edges are those of the unstrained bulk crystals in HSE06, plus any spin–orbit shift from r²SCAN in VASP, lined up by the atoms' potentials in each slab's middle, and followed to the interface along any field there.", "check_against_measurements": {"summary": "The valence offsets were compared with published measurements on 103 pairs, whatever face was measured, and the conduction offsets on 40, many of them derived from measured gaps. They were 0.91 and 0.93 eV off (root mean square). Half of the valence offsets were within 0.38 eV, but 19 missed by over 1 eV, and the worst by 3.9 eV. Sorted afterwards, those with a face that is said to be made neutral by a partly filled plane, or with a warning of a field, did no better than predicting no change, and those with a gap of over 6 eV were about 1.2 eV off. The work and the dipole are unchecked. About a fifth of the library was added after this comparison: most of its magnets, ordered alloys and semimetals, every crystal of over 24 atoms, and those with Pr, Nd or a noble gas.", "properties": {"valence offset": {"bar": "missed, with a mean error in a change of 0.92 eV, against a bar of 0.35 and 1.76 for predicting no change", "least_change_taken_as_resolved": "0.95 eV"}, "conduction offset": {"bar": "missed, with a mean error in a change of 0.70 eV, against a bar of 0.35 and 1.42 for predicting no change", "least_change_taken_as_resolved": "0.95 eV"}}}, "known_limit": "Where our DFT code holds a lanthanide's 4f shell in the core, it uses pslibrary's PAW files with an added f projector. That projector was set by agreement with VASP, so a repeat in VASP isn't wholly independent. Our DFT code often warns that a k-mesh, which is shifted off Γ, lacks the crystal's symmetry. For 107 bulk crystals with that warning, the HSE06 gaps were within 0.1 eV of VASP's. Its effect on the slabs is untested.", "warnings": ["The 4f electrons of Gd are held in the core, as for a trivalent atom, by pslibrary's PAW files with an added f projector that was set by agreement with VASP.", "Nothing tests how far the two crystals would react in time, or whether this interface could be grown. Other faces, endings or oxygen contents can give very different values."], "caution": "Some of these results are doubtful; see the notes after them.", "substrate": {"formula": "Gd3NbO7", "space_group": "Cmcm", "lattice_lengths_A": [7.429, 10.543, 7.512], "face": "(111)", "cells_in_the_ending": 1, "outer_planes_before_relaxing": "O₂, GdNb at 0.6 Å, O₃ at 1.2 Å, Gd₂O at 1.9 Å (the cut goes through a plane of O₃, and leaves it partly filled, with O₂)", "on_the_relaxed_bare_face": "each element's outermost atom lies at a depth of 0.0 Å for O, 1.4 Å for Nb and 1.6 Å for Gd", "hse06_gap_eV": 4.26, "r2scan_rvv10_gap_without_spin_orbit_coupling_eV": 3.24, "spin_orbit_coupling_included": true, "bare_ionisation_energy_eV": 8.28, "bare_electron_affinity_eV": 4.02}, "film": {"formula": "SrN6", "space_group": "Fddd", "lattice_lengths_A": [6.105, 11.567, 11.611], "face": "(113)", "cells_in_the_ending": 1, "outer_planes_before_relaxing": "N₂, SrN₃ at 0.5 Å, N₂ at 1.0 Å, SrN₃ at 1.6 Å", "on_the_relaxed_bare_face": "each element's outermost atom lies at a depth of 0.0 Å for N and 0.7 Å for Sr", "note": "The lattice lengths are the unstrained crystal's, and the bare levels the strained film's.", "hse06_gap_eV": 4.91, "r2scan_rvv10_gap_without_spin_orbit_coupling_eV": 4.04, "spin_orbit_coupling_included": true, "bare_ionisation_energy_eV": 6.58, "bare_electron_affinity_eV": 1.66}, "fit": "1 cell of SrN₆(113) on 1 of Gd₃NbO₇(111), with [1-10] along [1-10], in 62.3 Å² and 172 atoms; the film is strained by −1.3% and −3.1% in the plane and +2.7% along its normal", "values": {"valence_offset_eV": 0.93, "conduction_offset_eV": 1.59, "work_of_separation_J_per_m2": 1.13, "shortest_distance_across_A": 2.23, "interface_dipole_eV": -0.77, "alignment": "staggered (type II), with the lower conduction edge in Gd₃NbO₇ and the higher valence edge in SrN₆"}, "standard_errors": {"work_of_separation_J_per_m2": 0.01, "valence_offset_eV": 0.72, "conduction_offset_eV": 0.72, "interface_dipole_eV": 0.74, "shortest_distance_across_A": 0.07}, "definitions": {"valence_offset_eV": "The film's valence edge less the substrate's.", "conduction_offset_eV": "The film's conduction edge less the substrate's.", "work_of_separation_J_per_m2": "The energy to part the interface into two relaxed slabs, with the film still strained.", "shortest_distance_across_A": "The shortest distance between an atom of the substrate and one of the film.", "interface_dipole_eV": "How far joining raises the film's levels against the substrate's, from where a common vacuum level puts them.", "standard_errors": "Rough allowances for tied endings, a field in a slab, charge in r²SCAN's bands or a semimetal's gap on the k-mesh. They aren't statistical, and leave out the method's own error."}, "search": ["the learned potential PET-MAD, with D3's dispersion, relaxed 32 placings of 2 pairs of endings, and has a work of separation of 1.06 J/m² for this one", "Gd₃NbO₇ ends, before relaxing and in one cell of its face, in O₂, GdNb at 0.6 Å, O₃ at 1.2 Å, Gd₂O at 1.9 Å (the cut goes through a plane of O₃, and leaves it partly filled, with O₂)", "SrN₆ ends, before relaxing and in one cell of its face, in N₂, SrN₃ at 0.5 Å, N₂ at 1.0 Å, SrN₃ at 1.6 Å", "the potential has no spin, and was given Y in place of Gd"], "other_endings": ["in the same DFT with Gd₃NbO₇ ending in O, Gd₂O at 0.6 Å, O at 0.8 Å, O at 1.1 Å (the cut goes through a plane of O₃, and leaves it partly filled, with O), which ranks 0.03 J/m² behind: valence offset −0.51 eV, conduction offset +0.14 eV, dipole +0.70 eV and work of separation 1.12 J/m², with a bare ionisation energy of 5.36 eV for Gd₃NbO₇ and Sr–O nearest across (its joined cell's furthest atom, of O, moved 0.59 Å)", "another pair of endings ties with the first, in this ranking or in the potential's alone, so its values could have come first"], "bonding": "shortest distance across 2.23 Å (N–Nb, the film's atom first); contacts within 1.17 times their covalent radii and 0.7 Å of both atoms' shortest: N–Nb 1.6 per nm² at 2.23 Å, N–Gd 4.8 per nm² at 2.41–3.10 Å, Sr–O 6.4 per nm² at 2.45–2.72 Å", "structure": {"cell_A": [[6.449, 0.0, 0.0], [-2.169, 9.66, 0.0], [0.0, 0.0, 51.2]], "symbols": "O Gd Gd O O O O Gd Nb O O O O Gd Gd O O O Gd Nb O O O Gd Gd O O O O Gd Nb O O O O Gd Gd O O O Gd Nb O O O Gd Gd O O O O Gd Nb O O O O Gd Gd O O O Gd Nb O O O Gd Gd O O O O Gd Nb O O O O Gd Gd O O O Gd Nb O O N N N N N Sr N N Sr N N N N N N N N N N Sr N N Sr N N N N N N N N N N Sr N N Sr N N N N N N N N N N Sr N N Sr N N N N N N N N N N Sr N N Sr N N N N N N N N N N Sr N N Sr N N N N N", "substrate_atoms": 88, "positions_from_the_learned_potential_A": [[3.62, 1.81, 6.83], [-1.53, 9.31, 7.44], [3.0, 4.01, 7.59], [2.0, 5.97, 7.67], [2.74, 8.84, 7.37], [1.05, 3.54, 7.97], [6.01, 1.18, 8.59], [0.04, 5.5, 8.62], [4.15, 0.69, 8.24], [2.21, 0.28, 8.76], [-1.28, 7.47, 8.36], [3.58, 2.47, 9.33], [4.11, 5.05, 9.26], [3.03, 7.16, 9.21], [1.2, 2.24, 9.7], [2.16, 9.21, 10.04], [0.99, 6.58, 10.24], [-0.26, 3.84, 10.34], [0.08, 8.6, 10.81], [4.24, 3.63, 10.74], [2.36, 3.67, 11.3], [0.99, 0.81, 11.4], [4.05, 7.6, 11.35], [0.78, 5.19, 11.99], [5.4, 0.11, 11.98], [4.51, 2.25, 12.08], [4.82, 4.91, 12.22], [1.11, 9.47, 12.55], [-0.29, 7.09, 12.9], [2.11, 1.79, 13.09], [4.25, 6.62, 13.09], [2.34, 6.16, 13.28], [0.94, 3.77, 13.63], [3.68, 8.34, 13.96], [-0.25, 1.29, 14.09], [5.26, 3.39, 14.1], [1.26, 8.08, 14.27], [4.48, 5.59, 14.75], [3.23, 2.76, 14.88], [-0.29, 9.64, 14.96], [2.11, 4.72, 15.45], [4.25, 9.54, 15.45], [2.34, 9.45, 15.95], [0.99, 6.67, 16.02], [-0.25, 3.84, 16.15], [2.96, 1.35, 16.63], [-1.03, 6.04, 16.8], [4.48, 8.14, 16.81], [0.54, 1.09, 16.95], [3.28, 5.66, 17.28], [1.88, 3.27, 17.62], [2.11, 7.64, 17.81], [-0.03, 2.81, 17.81], [4.51, 2.34, 18.01], [0.94, 9.62, 18.35], [-0.6, 4.52, 18.68], [-0.25, 7.14, 18.81], [-1.19, 9.23, 18.82], [3.43, 4.27, 19.0], [0.2, 1.77, 19.48], [3.23, 8.6, 19.61], [1.88, 5.82, 19.68], [4.21, 0.88, 20.19], [-0.01, 5.71, 20.15], [4.51, 5.59, 20.72], [3.15, 2.83, 20.67], [2.01, 0.08, 20.83], [2.96, 7.2, 21.31], [1.11, 2.2, 21.43], [0.28, 4.33, 21.52], [0.59, 6.96, 21.59], [5.45, 1.9, 22.08], [1.91, 9.16, 22.43], [4.34, 3.87, 22.45], [0.04, 8.58, 22.5], [4.56, 8.22, 22.51], [2.97, 5.95, 23.1], [1.5, 0.72, 23.34], [2.14, 3.35, 23.37], [0.93, 5.36, 23.62], [5.55, 0.53, 23.88], [0.15, 7.52, 24.09], [5.36, 4.8, 24.1], [4.07, 2.04, 24.77], [4.43, 6.88, 24.44], [2.15, 1.91, 24.62], [0.51, 2.22, 25.37], [3.83, 8.72, 25.37], [2.2, 4.99, 44.37], [1.11, 4.62, 44.32], [-0.91, 9.39, 44.02], [2.39, 9.4, 43.99], [-0.01, 4.23, 44.28], [-0.28, 1.71, 43.59], [-0.59, 8.43, 43.46], [2.65, 8.49, 43.32], [4.4, 5.49, 42.98], [3.98, 2.84, 42.82], [-0.27, 7.43, 42.91], [2.91, 7.58, 42.61], [2.89, 2.56, 42.52], [1.8, 2.31, 42.18], [5.81, 0.76, 41.18], [4.72, 0.42, 40.95], [2.79, 5.03, 40.88], [-0.49, 4.99, 40.91], [3.63, 0.05, 40.74], [1.16, 7.08, 40.65], [3.02, 4.14, 40.16], [-0.26, 4.13, 40.15], [1.51, 1.19, 39.69], [-1.01, 8.2, 39.58], [3.25, 3.21, 39.48], [-0.02, 3.29, 39.37], [4.34, 7.87, 39.32], [3.24, 7.55, 39.05], [0.82, 6.08, 38.02], [-0.27, 5.77, 37.74], [-0.16, 0.75, 37.64], [3.02, 0.78, 37.6], [5.07, 5.43, 37.5], [4.74, 2.81, 37.32], [-2.06, 9.52, 36.93], [1.12, 9.52, 36.91], [2.94, 6.57, 36.51], [2.6, 3.95, 36.34], [-1.79, 8.6, 36.24], [1.39, 8.63, 36.19], [1.5, 3.61, 36.09], [0.41, 3.3, 35.82], [4.43, 1.83, 34.79], [3.34, 1.51, 34.51], [1.28, 6.15, 34.41], [4.46, 6.18, 34.37], [2.24, 1.18, 34.27], [-0.27, 8.21, 34.09], [1.55, 5.26, 33.7], [4.73, 5.27, 33.68], [0.1, 2.32, 33.28], [4.05, 9.36, 33.11], [1.82, 4.35, 33.0], [5.0, 4.38, 32.96], [2.94, 9.02, 32.86], [1.85, 8.7, 32.59], [-0.57, 7.24, 31.56], [4.77, 6.9, 31.36], [4.99, 1.93, 31.09], [1.74, 1.83, 31.16], [3.67, 6.54, 31.2], [3.34, 3.95, 30.76], [5.29, 0.95, 30.52], [1.98, 0.96, 30.43], [1.55, 7.68, 30.08], [1.12, 5.08, 29.89], [3.42, 9.61, 30.0], [2.23, 0.11, 29.66], [0.02, 4.84, 29.55], [5.39, 4.63, 29.18], [2.88, 3.17, 28.12], [1.78, 2.76, 28.12], [0.24, 7.27, 27.61], [3.31, 7.09, 28.28], [0.69, 2.33, 28.15], [-1.75, 9.32, 27.6], [0.55, 6.4, 26.88], [3.61, 6.39, 27.4], [5.25, 3.48, 26.53], [4.52, 0.72, 27.47], [0.85, 5.5, 26.18], [3.93, 5.72, 26.5], [3.54, 0.57, 26.9], [2.51, 0.49, 26.32]], "relaxed_positions_A": [[3.62, 1.81, 6.83], [-1.53, 9.31, 7.44], [3.0, 4.01, 7.59], [2.0, 5.97, 7.67], [2.74, 8.84, 7.37], [1.05, 3.54, 7.97], [6.01, 1.18, 8.59], [0.04, 5.5, 8.62], [4.15, 0.69, 8.24], [2.21, 0.28, 8.76], [-1.28, 7.47, 8.36], [3.58, 2.47, 9.33], [4.11, 5.05, 9.26], [3.03, 7.16, 9.21], [1.2, 2.24, 9.7], [2.16, 9.21, 10.04], [0.99, 6.58, 10.24], [-0.26, 3.84, 10.34], [0.08, 8.6, 10.81], [4.24, 3.63, 10.74], [2.36, 3.67, 11.3], [0.99, 0.81, 11.4], [4.05, 7.6, 11.35], [0.78, 5.19, 11.99], [5.4, 0.11, 11.98], [4.51, 2.25, 12.08], [4.82, 4.91, 12.22], [1.11, 9.47, 12.55], [-0.29, 7.09, 12.9], [2.11, 1.79, 13.09], [4.25, 6.62, 13.09], [2.34, 6.16, 13.28], [0.94, 3.77, 13.63], [3.68, 8.34, 13.96], [-0.25, 1.29, 14.09], [5.26, 3.39, 14.1], [1.26, 8.08, 14.27], [4.48, 5.59, 14.75], [3.23, 2.76, 14.88], [-0.29, 9.64, 14.96], [2.11, 4.72, 15.45], [4.25, 9.54, 15.45], [2.34, 9.45, 15.95], [0.99, 6.67, 16.02], [-0.25, 3.84, 16.15], [2.96, 1.35, 16.63], [-1.03, 6.04, 16.8], [4.48, 8.14, 16.81], [0.54, 1.09, 16.95], [3.28, 5.66, 17.28], [1.88, 3.27, 17.62], [2.11, 7.64, 17.81], [-0.03, 2.81, 17.81], [4.51, 2.34, 18.01], [0.94, 9.62, 18.35], [-0.6, 4.52, 18.68], [-0.25, 7.14, 18.81], [-1.19, 9.23, 18.82], [3.43, 4.27, 19.0], [0.2, 1.77, 19.48], [3.23, 8.6, 19.61], [1.88, 5.82, 19.68], [4.24, 0.89, 20.22], [-0.02, 5.72, 20.17], [4.52, 5.62, 20.72], [3.15, 2.84, 20.7], [2.01, 0.06, 20.87], [2.96, 7.21, 21.34], [1.11, 2.19, 21.48], [0.25, 4.34, 21.55], [0.58, 6.96, 21.63], [5.44, 1.88, 22.1], [1.91, 9.15, 22.45], [4.33, 3.87, 22.52], [0.04, 8.59, 22.54], [4.56, 8.25, 22.59], [3.03, 5.91, 23.15], [1.53, 0.71, 23.41], [2.11, 3.34, 23.41], [0.94, 5.36, 23.63], [5.55, 0.53, 23.96], [0.18, 7.54, 24.13], [5.38, 4.77, 24.21], [4.06, 2.1, 24.79], [4.47, 6.88, 24.54], [2.15, 1.93, 24.69], [0.5, 2.21, 25.42], [3.85, 8.72, 25.48], [2.16, 4.98, 44.38], [1.06, 4.61, 44.33], [-0.95, 9.38, 44.02], [2.34, 9.38, 44.0], [-0.06, 4.21, 44.28], [-0.33, 1.7, 43.6], [-0.63, 8.41, 43.47], [2.61, 8.47, 43.33], [4.36, 5.48, 42.99], [3.94, 2.83, 42.83], [-0.32, 7.42, 42.92], [2.86, 7.56, 42.62], [2.85, 2.55, 42.53], [1.76, 2.3, 42.19], [5.77, 0.75, 41.19], [4.67, 0.4, 40.95], [2.75, 5.02, 40.89], [-0.53, 4.97, 40.92], [3.58, 0.04, 40.75], [1.11, 7.06, 40.66], [2.98, 4.12, 40.17], [-0.3, 4.11, 40.16], [1.47, 1.17, 39.7], [-1.06, 8.19, 39.59], [3.21, 3.2, 39.49], [-0.07, 3.28, 39.38], [4.3, 7.85, 39.33], [3.2, 7.54, 39.06], [0.78, 6.07, 38.03], [-0.32, 5.75, 37.75], [-0.2, 0.73, 37.65], [2.98, 0.76, 37.61], [5.03, 5.42, 37.51], [4.69, 2.79, 37.33], [-2.1, 9.5, 36.94], [1.08, 9.51, 36.92], [2.9, 6.56, 36.52], [2.56, 3.94, 36.35], [-1.84, 8.59, 36.24], [1.34, 8.62, 36.2], [1.46, 3.6, 36.1], [0.36, 3.28, 35.83], [4.39, 1.81, 34.8], [3.29, 1.5, 34.52], [1.24, 6.14, 34.42], [4.42, 6.17, 34.38], [2.19, 1.16, 34.28], [-0.32, 8.2, 34.1], [1.51, 5.25, 33.71], [4.69, 5.26, 33.69], [0.06, 2.3, 33.29], [4.0, 9.34, 33.12], [1.77, 4.33, 33.01], [4.95, 4.36, 32.97], [2.9, 9.01, 32.87], [1.8, 8.69, 32.6], [-0.62, 7.22, 31.57], [4.72, 6.89, 31.38], [4.95, 1.94, 31.09], [1.71, 1.82, 31.2], [3.62, 6.54, 31.23], [3.3, 3.94, 30.81], [5.25, 0.95, 30.53], [1.98, 0.96, 30.46], [1.51, 7.67, 30.14], [1.1, 5.06, 29.9], [3.38, 9.61, 30.01], [2.25, 0.11, 29.69], [-0.0, 4.83, 29.57], [5.35, 4.63, 29.22], [2.86, 3.16, 28.01], [1.76, 2.76, 28.11], [0.14, 7.28, 27.65], [3.25, 7.1, 28.33], [0.67, 2.35, 28.21], [-1.73, 9.32, 27.7], [0.48, 6.41, 26.95], [3.56, 6.4, 27.47], [5.24, 3.5, 26.61], [4.54, 0.73, 27.45], [0.81, 5.51, 26.26], [3.91, 5.71, 26.58], [3.55, 0.56, 26.9], [2.52, 0.45, 26.32]], "largest_force_eV_per_A": 0.074}, "notes_on_the_results": {"warnings": ["Gd₃NbO₇'s bare levels, and so the dipole, are those of its partly filled plane, and may be far from a real surface's. So may the line-up, where the crystals hardly bond.", "Alone, the slab of Gd₃NbO₇ has rearranged, moving an atom of O by 1.6 Å. Its bare levels are that slab's, and the work is measured against it."]}, "run_times": ["structure search with the learned potential PET-MAD and D3 (172 atoms): 1,098 s on 16 vCPUs (AMD EPYC).", "r²SCAN+rVV10 potentials and edges of a bulk crystal in our DFT code (22 atoms): 8 s on 16 vCPUs (AMD EPYC).", "HSE06 band edges of a bulk crystal in our DFT code (22 atoms): 48 s on 60 vCPUs (AMD EPYC).", "r²SCAN+rVV10 potentials and edges of a bulk crystal in our DFT code (14 atoms): 7 s on 16 vCPUs (AMD EPYC).", "HSE06 band edges of a bulk crystal in our DFT code (14 atoms): 13 s on 16 vCPUs (AMD EPYC).", "r²SCAN+rVV10 relaxation of a slab in our DFT code, 4 runs (88 to 172 atoms): 568 to 3,517 s each on 16 vCPUs (Intel Xeon).", "r²SCAN+rVV10 single point of a slab in our DFT code, 4 runs (88 to 172 atoms): 148 to 764 s each on 16 vCPUs (Intel Xeon).", "r²SCAN+rVV10 relaxation of a slab in our DFT code (84 atoms): 80 s on 16 vCPUs (Intel Xeon).", "r²SCAN+rVV10 single point of a slab in our DFT code (84 atoms): 59 s on 16 vCPUs (Intel Xeon)."]}